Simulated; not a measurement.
{"property": "how strain changes a point defect's energies", "host": "4H-SiC", "formula": "SiC", "defect": "Ga on a site of Si paired with Ga on a site of Si", "symbol": "Ga_Si–Ga_Si", "method": "Plane-wave PAW DFT, in a supercell of 400 sites with one k-point at Γ, Gaussian smearing of 0.01 eV and no symmetry, at 0 K and without vibrations, dispersion or spin–orbit coupling. Each charge starts from its own lowest site, structure and spin, which a search of many sites, rebonded shapes and random moves had found in r²SCAN and HSE06, without strain and with an older build. HSE06 relaxed the atoms to 0.005 eV/Å without strain, and to 0.01 at each strain of the series. DD-r²SCAN and r²SCAN each moved the atoms again, without strain. Each method has its own lattice and elastic constants, and its cutoff's middle is 390 eV in HSE06, 450 eV in DD-r²SCAN and 450 eV in r²SCAN. DD-r²SCAN is a dielectric-dependent global hybrid on r²SCAN, whose 15.1% of exact exchange is the inverse of r²SCAN's optical permittivity. G₀W₀ gives only the slope of the host's gap, on r²SCAN's orbitals and lattice and among 6×6×2 k-points. Each relaxed cell was searched for lower electronic states, with an open shell's net spin held. A strained one starts from the unstrained structure and magnetic order, so another form may come lower under strain. Dipoles come from the stress less the perfect supercell's, averaged over the defect's own symmetry. Charged formation energies have Kumagai and Oba's correction, with r²SCAN's static permittivity and its slope in the strain. Their dipoles take the band edge's own slope, in place of the program's estimated offset.", "known_error": "Against measurements, and as a share of their mean size, HSE06 missed the volumes of 12 dopants in Si, Ge, GaAs and diamond by 20% on average, the pressure shifts of 16 levels in Si, Ge, GaAs and InP by 19%, and the traceless dipoles of 6 defects in Si and diamond by 26%, with every clear sign right. Most of those levels' shifts are largely the band's own. No other host was checked, and so no oxide or nitride.", "definitions": "Strain and stress are positive in tension. The conventional cell's a lies along x and its b in the plane of x and y, and tensors are listed as xx, yy, zz, yz, xz and xy. The elastic dipole is minus the formation energy's slope in the strain, with the atoms' chemical potentials fixed. The relaxation volume is that energy's slope in the pressure, where 1 Å³ is 6.24 meV/GPa. It's the crystal's change of volume at a fixed number of sites. An atom's listed neighbours are only its nearest, and may leave out bonds that are over about a tenth longer. A charged defect's values depend on where its electrons go, and have the Fermi level tied to the valence band's top unless they name the conduction band. Where a strain splits either edge, dipoles and slopes take its mean, while the series takes the highest valence state and the lowest conduction one. Under biaxial strain the crystal is a film on the named plane with a free face, and under uniaxial stress a bar along the named direction with free sides, both by linear elasticity. Slopes are for the printed orientation under each equivalent plane or direction. The series takes at each sign the one that lowers the energy most, as if the defect could turn. Each charge is oriented and turned by itself, so the difference of two charges' printed slopes needn't be a level's. The values hold only for the printed form and its copies under the host's symmetry. Any form on an unlike site or along an unlike bond (basal instead of along c, or the reverse) wasn't strained, though it can lie close in energy and have slopes of the other sign.", "notes": ["At the charge 0: Another spin lay close in the search, so the spin is uncertain.", "At the charge -2: In the search this pair lay above its separated parts at every Fermi level, so it isn't bound, and would last only while they can't move."], "host_crystal": {"space_group": "P6_3mc", "a_b_c_Å": {"HSE06": [3.073, 3.073, 10.056], "DD-r²SCAN": [3.069, 3.069, 10.048], "r²SCAN": [3.078, 3.078, 10.077]}, "volume_per_atom_Å3": {"HSE06": 10.28, "DD-r²SCAN": 10.25, "r²SCAN": 10.33}, "bulk_modulus_GPa": {"HSE06": 233, "DD-r²SCAN": 235, "r²SCAN": 227}, "elastic_constants_in_HSE06_GPa": {"C11": 528, "C12": 115, "C13": 58, "C33": 577, "C44": 171, "C66": 207}, "band_gap_eV": {"HSE06": 3.15, "DD-r²SCAN": 3.51, "r²SCAN": 2.61}, "gap_under_pressure_meV_per_GPa": {"HSE06": 2.4, "DD-r²SCAN": 3.0, "r²SCAN": 2.2, "G₀W₀": 4.4}, "dipole_to_add_per_unit_charge_for_the_conduction_band_in_HSE06_eV": [-2.6, -2.6, 6.7, 0.0, 0.0, 0.0]}, "states": [{"charge": 0, "net_spin_μB": 0, "structure_in_HSE06": {"point_group_within_0.1_Å": "m", "in_words": "One Ga has 4 C at 1.96 to 2.06 Å, and lies on a site of Si, which in the perfect crystal has 4 neighbours at a mean 1.89 Å. A second has the same distances.", "nearest_atoms_Å": ["Ga -1.51 0.00 0.00", "Ga 1.51 0.00 0.00", "C -1.53 1.83 -0.71", "C 1.53 1.83 -0.71", "C 1.53 -0.05 1.97", "C -1.53 -0.05 1.97", "C 0.00 -1.10 -0.79", "C 3.15 -1.02 -0.73", "C -3.15 -1.02 -0.73"]}, "Bader_charges_and_volumes_in_HSE06": "Ga +1.30 e and 10.0 Å³; Ga +1.30 e and 10.0 Å³; the perfect host's C -2.87 e and 16.3 Å³; the perfect host's Si +2.87 e and 4.3 Å³", "elastic_dipole_eV": {"HSE06": [-0.8, 18.9, 18.7, -0.1, 0.0, 0.0], "DD-r²SCAN": [-1.1, 18.7, 18.6, -0.2, 0.0, 0.0], "r²SCAN": [-0.8, 17.7, 17.8, -0.3, 0.0, 0.0]}, "relaxation_volume_Å3": {"HSE06": 8.5, "DD-r²SCAN": 8.3, "r²SCAN": 8.2}, "slopes_of_the_formation_energy": {"meV_per_%_of_biaxial_strain": {"(0 0 1)": {"HSE06": -144, "DD-r²SCAN": -142, "r²SCAN": -137}}, "meV_per_%_of_strain_under_uniaxial_stress": {"[1 0 0]": {"HSE06": 62, "DD-r²SCAN": 62, "r²SCAN": 56}, "[1 1 0], [0 1 0]": {"HSE06": -116, "DD-r²SCAN": -116, "r²SCAN": -110}}}}, {"charge": -1, "net_spin_μB": 1, "structure_in_HSE06": {"point_group_within_0.04_Å": "m", "in_words": "One Ga has 4 C at 1.98 to 2.03 Å, and lies on a site of Si, which in the perfect crystal has 4 neighbours at a mean 1.89 Å. A second has the same distances. The largest moments, in μB, are 0.28 on C, 0.11 on C and 0.11 on C.", "nearest_atoms_Å": ["Ga -0.76 -1.32 0.00", "Ga 0.76 1.32 0.00", "C 2.37 0.40 -0.70", "C 0.84 -2.25 -0.69", "C -0.80 -1.31 1.98", "C 0.73 1.34 1.98", "C -0.93 0.54 -0.76", "C -2.43 -2.23 -0.71", "C 0.72 3.22 -0.71"]}, "Bader_charges_and_volumes_in_HSE06": "Ga +1.32 e and 9.8 Å³; Ga +1.32 e and 9.8 Å³", "elastic_dipole_eV": {"HSE06": [12.5, 6.9, 19.1, 0.0, 0.0, -4.8], "DD-r²SCAN": [12.3, 6.7, 19.0, 0.0, 0.0, -4.8], "r²SCAN": [11.5, 6.3, 18.2, 0.0, 0.0, -4.5]}, "relaxation_volume_Å3": {"HSE06": 8.9, "DD-r²SCAN": 8.7, "r²SCAN": 8.5}, "relaxation_volume_with_the_Fermi_level_at_the_conduction_band_Å3": {"HSE06": 8.5, "DD-r²SCAN": 8.2, "r²SCAN": 8.1}, "slopes_of_the_formation_energy": {"meV_per_%_of_biaxial_strain": {"(0 0 1)": {"HSE06": -156, "DD-r²SCAN": -155, "r²SCAN": -146}}, "meV_per_%_of_strain_under_uniaxial_stress": {"[1 0 0], [0 1 0]": {"HSE06": -95, "DD-r²SCAN": -95, "r²SCAN": -90}, "[1 1 0]": {"HSE06": 5, "DD-r²SCAN": 5, "r²SCAN": 5}}}}, {"charge": -2, "net_spin_μB": 0, "structure_in_HSE06": {"point_group_within_0.1_Å": "m", "in_words": "One Ga has 4 C at 1.96 to 2.01 Å, and lies on a site of Si, which in the perfect crystal has 4 neighbours at a mean 1.89 Å. A second has the same distances.", "nearest_atoms_Å": ["Ga -0.77 -1.33 0.00", "Ga 0.77 1.33 0.00", "C -0.85 0.49 -0.70", "C -2.40 -2.29 -0.67", "C 0.78 3.22 -0.67", "C 2.40 0.38 -0.66", "C 0.87 -2.27 -0.66", "C -0.76 -1.33 2.01", "C 0.78 1.32 2.01"]}, "Bader_charges_and_volumes_in_HSE06": "Ga +1.34 e and 9.7 Å³; Ga +1.34 e and 9.7 Å³", "elastic_dipole_eV": {"HSE06": [11.2, 10.9, 19.2, 0.0, 0.0, -0.3], "DD-r²SCAN": [11.0, 10.7, 19.2, 0.0, 0.0, -0.3], "r²SCAN": [10.2, 9.9, 18.5, 0.0, 0.0, -0.3]}, "relaxation_volume_Å3": {"HSE06": 9.5, "DD-r²SCAN": 9.3, "r²SCAN": 9.1}, "relaxation_volume_with_the_Fermi_level_at_the_conduction_band_Å3": {"HSE06": 8.7, "DD-r²SCAN": 8.4, "r²SCAN": 8.4}, "slopes_of_the_formation_energy": {"meV_per_%_of_biaxial_strain": {"(0 0 1)": {"HSE06": -183, "DD-r²SCAN": -182, "r²SCAN": -169}}, "meV_per_%_of_strain_under_uniaxial_stress": {"[1 0 0], [0 1 0]": {"HSE06": -74, "DD-r²SCAN": -75, "r²SCAN": -69}, "[1 1 0]": {"HSE06": -68, "DD-r²SCAN": -68, "r²SCAN": -63}}}}], "levels": [{"transition": "(0/-1)", "above_the_valence_band_eV": {"HSE06": 0.35, "DD-r²SCAN": 0.47, "r²SCAN": 0.27}, "growth_of_its_distance_from_the_valence_band_meV_per_GPa": {"HSE06": 2, "DD-r²SCAN": 3, "r²SCAN": 2}, "growth_of_its_distance_from_the_conduction_band_meV_per_GPa": {"HSE06": 0, "DD-r²SCAN": 0, "r²SCAN": 0}}, {"transition": "(-1/-2)", "above_the_valence_band_eV": {"HSE06": 1.09, "DD-r²SCAN": 1.24, "r²SCAN": 0.86}, "growth_of_its_distance_from_the_valence_band_meV_per_GPa": {"HSE06": 4, "DD-r²SCAN": 4, "r²SCAN": 4}, "growth_of_its_distance_from_the_conduction_band_meV_per_GPa": {"HSE06": -2, "DD-r²SCAN": -1, "r²SCAN": -2}}], "agreement_of_the_methods": "Each of the defect's volumes and slopes has 3 methods. Of the 14 that aren't close to zero, they agree on every sign, and their range is a median 5% of the largest size. They agree on the order of the charges' volumes.", "series_in_HSE06": {"hydrostatic_pressure": {"volume_change_%": [-1.5, 0.0, 1.5], "pressure_GPa": [3.6, 0.0, -3.38], "band_gap_eV": [3.154, 3.146, 3.137], "charge_0": {"change_in_formation_energy_meV": [186, 0, -183], "mean_distance_from_Ga_to_its_4_nearest_C_Å": [1.994, 2.005, 2.016]}, "charge_-1": {"change_in_formation_energy_meV": [194, 0, -191], "mean_distance_from_Ga_to_its_4_nearest_C_Å": [1.989, 2.0, 2.01]}, "charge_-2": {"change_in_formation_energy_meV": [207, 0, -205], "mean_distance_from_Ga_to_its_4_nearest_C_Å": [1.983, 1.993, 2.004]}, "(0/-1)_above_the_valence_band_eV": [0.362, 0.355, 0.347], "(-1/-2)_above_the_valence_band_eV": [1.103, 1.09, 1.075]}, "biaxial_strain_on_(0 0 1)": {"strain_%": [-2.0, -1.0, 0.0, 1.0, 2.0], "stress_GPa": [-13.71, -6.58, 0.0, 6.06, 11.62], "volume_change_per_unit_strain": 1.8, "band_gap_eV": [2.986, 3.073, 3.146, 3.145, 3.042], "rise_of_the_valence_top_beyond_its_mean_slope_meV": [14, 3, 0, 62, 158], "charge_0": {"change_in_formation_energy_meV": [263, 138, 0, -149, -308], "mean_distance_from_Ga_to_its_4_nearest_C_Å": [1.979, 1.992, 2.005, 2.018, 2.031]}, "charge_-1": {"change_in_formation_energy_meV": [287, 150, 0, -220, -477], "mean_distance_from_Ga_to_its_4_nearest_C_Å": [1.975, 1.987, 2.0, 2.012, 2.026]}, "charge_-2": {"change_in_formation_energy_meV": [338, 176, 0, -306, -677], "mean_distance_from_Ga_to_its_4_nearest_C_Å": [1.969, 1.981, 1.993, 2.006, 2.018]}, "(0/-1)_above_the_valence_band_eV": [0.378, 0.366, 0.355, 0.284, 0.185], "(-1/-2)_above_the_valence_band_eV": [1.141, 1.116, 1.09, 1.004, 0.89]}, "uniaxial_stress_along_[1 0 0]_unless_another_is_named": {"strain_%": [-1.0, 0.0, 1.0], "stress_GPa": [-5.12, 0.0, 4.87], "volume_change_per_unit_strain": 0.71, "band_gap_eV": [3.04, 3.146, 3.068], "rise_of_the_valence_top_beyond_its_mean_slope_meV": [55, 0, 50], "charge_0": {"direction": ["[1 0 0]", null, "[1 1 0]"], "change_in_formation_energy_meV": [-72, 0, -129], "mean_distance_from_Ga_to_its_4_nearest_C_Å": [2.0, 2.005, 2.01]}, "charge_-1": {"direction": ["[1 1 0]", null, "[1 0 0]"], "change_in_formation_energy_meV": [-65, 0, -148], "mean_distance_from_Ga_to_its_4_nearest_C_Å": [1.995, 2.0, 2.005]}, "charge_-2": {"direction": ["[1 1 0]", null, "[1 0 0]"], "change_in_formation_energy_meV": [-43, 0, -174], "mean_distance_from_Ga_to_its_4_nearest_C_Å": [1.989, 1.993, 1.998]}, "(0/-1)_above_the_valence_band_eV": [0.361, 0.355, 0.335], "(-1/-2)_above_the_valence_band_eV": [1.112, 1.09, 1.063]}}, "run_times": ["HSE06 relaxation and search for lower states of the perfect supercell, in the DFT code (400 atoms): 36 s on one H200.", "HSE06 relaxation and search for lower states, in the DFT code, 3 runs (400 atoms): 33 to 50 s each on one H100.", "HSE06 relaxations and searches for lower states under strain of the perfect supercell, in the DFT code, 3 runs (400 atoms): 63 to 113 s each on one H200.", "HSE06 relaxations and searches for lower states under strain of the perfect supercell, in the DFT code (400 atoms): 61 s on one H100.", "HSE06 relaxations and searches for lower states under strain, in the DFT code, 3 runs (400 atoms): 213 to 344 s each on one H100.", "DD-r²SCAN relaxation and search for lower states of the perfect supercell, in the DFT code (400 atoms): 45 s on one H100.", "DD-r²SCAN relaxation and search for lower states, in the DFT code, 3 runs (400 atoms): 51 to 82 s each on one H100.", "r²SCAN relaxation and search for lower states of the perfect supercell, in the DFT code (400 atoms): 122 s on 16 vCPUs (AMD EPYC).", "r²SCAN relaxation and search for lower states, in the DFT code, 3 runs (400 atoms): 301 to 484 s each on 16 vCPUs (AMD EPYC 9755, Intel Xeon Platinum 8259CL)."]}